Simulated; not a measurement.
{"property": "nucleation of a metal on a surface: a small cluster, flat against heaped", "metal": "In", "atoms": 2, "substrate": "bare MgO(100)", "series": ["In clusters on bare MgO(100), by the number of atoms", "Clusters of 2 atoms on bare MgO(100), by the metal", "Clusters of 2 In atoms, by the substrate"], "slab": "The slab was cut from the bulk crystal, with 3 planes, of which the lowest is held. Its back is bare and relaxed. Its cell has 96 atoms.", "method": "Plane-wave PAW DFT, with a dipole correction, a 2×2 k-mesh shifted off Γ and 0.03 eV of Gaussian smearing, from which the energies are extrapolated to none. r²SCAN+rVV10 (cutoff 570 eV) chose the structures. PBEsol (510 eV) and rev-vdW-DF2 (510 eV) relaxed those again wherever they give a value, with no wider search. All are on r²SCAN+rVV10's lattice. HSE06+D3(BJ) (510 eV) gives single points on r²SCAN+rVV10's structures. In the DFT code each final energy had a search for lower electronic states with collinear spins, which doesn't try every magnetic order. There is no spin–orbit, zero-point or thermal term, and no vibrations were calculated. The free atom is in each method's lowest state, which needn't be the real atom's.", "search": "The learned potentials PET-MAD-S v1.6.0 and PET-OMat-S v1.0.0 (with D3) and a third one relaxed 350 random, grown and altered starts, and any that split or came within 4.3 Å of its periodic image was dropped. r²SCAN+rVV10 at 450 eV on a 1×1 k-mesh shifted off Γ began to relax 10 of their low structures, and went on with 4, of which 2 had the full settings. A potential also chose some of the relaxations' steps, but every structure here ends on DFT's own forces (at most 0.06 eV/Å, or 0.08 in the other relaxed methods).", "definitions": "A cluster is heaped if an atom sits on top of others, or stands over 1.2 Å above one and clearly further from the slab, so an upright one counts. Any other is called flat, and can be tilted, puckered or even three-dimensional. Either may be a saddle. One under which a bond of the slab has parted counts apart, as reacted. Reactions, alloying and defects weren't searched for. But for their difference, the energies are of the lower of flat and heaped, and a positive binding is a gain.", "known_errors": "This method missed our own marks against measurements. In r²SCAN+rVV10, dimers' binding on metals had a median error of 47% (0.09 eV; always guessing the measured median gives 34%), too strong in 6 of 14, with the right sign in 10 of 11 changes over 0.1 eV. Lone atoms' binding, nearly all on metals, had a median error of 26% (0.53 eV; always guessing the measured median gives 15%), too strong in 21 of 26, with the right sign in 48 of 62 changes over 0.1 eV. Whether the flat cluster of six is the lower gave the observed wetting in 50 of 59 pairs, and wrongly said 'wets' in 9 and 'does not wet' in 0, while guessing that metals alone are wetted gets 50. No nitride, silica or passivated face was among these. A search of twice the effort from another seed, on 25 random pairs of this sort, ended over 0.1 eV lower for 8 of 129 structures and as much higher for 1 (by at most 1.2 eV, or 11% of that one's binding against free atoms). It found 6 forms that the first hadn't, and missed 3. With a denser mesh (and a metal one layer thicker) or a wider sheet, the binding per atom of 12 clusters of four against free atoms moved by at most 0.09 eV (2%). Heaped less flat moved by at most 0.11 eV (10% of its mean size), but for one case whose new search missed the lowest heap, by 2.0 eV.", "energies_eV": {"binding per atom, against lone adatoms": {"r²SCAN+rVV10": 0.63, "PBEsol": 0.67, "rev-vdW-DF2": 0.59, "HSE06+D3(BJ)": 0.61}, "binding of the last atom, against a lone adatom": {"r²SCAN+rVV10": 1.26, "PBEsol": 1.33, "rev-vdW-DF2": 1.18, "HSE06+D3(BJ)": 1.22}, "binding per atom, against free atoms": {"r²SCAN+rVV10": 1.52, "PBEsol": 1.43, "rev-vdW-DF2": 1.3, "HSE06+D3(BJ)": 1.54}}, "agreement_on_the_sign": {"binding per atom, against lone adatoms": "all 4 methods agree"}, "forms_not_found": {"heaped": "Of the heaped structures that r²SCAN+rVV10 followed, 1 became flat."}, "structures_in_r²SCAN+rVV10": {"surface_cell_ang": [[11.87, 0.0], [0.0, 11.87]], "flat": {"shape": "a line", "raised_atoms": 0, "distances_between_neighbours_ang": [3.0], "each_atom's_nearest_in_the_slab_ang": ["O 2.44", "O 2.45"], "heights_over_the_clean_slab's_highest_atom_but_H_ang": [2.5, 2.5], "largest_move_of_a_slab_atom_but_H_ang": 0.07, "bader_charge_e": -0.09, "atoms'_Hirshfeld_moments_muB": [0.7, 0.7], "moment_of_the_cell_muB": 2.0, "highest_filled_and_lowest_empty_level_on_the_mesh_from_the_vacuum_eV": [-3.81, -2.65], "binding_within_the_cluster_lifted_off_and_frozen_eV": 1.42, "binding_of_that_frozen_cluster_to_the_slab_eV": 1.62, "distance_to_its_periodic_image_ang": 8.9, "atoms_from_its_middle_ang": ["In 0.00 -1.50 0.00", "In 0.00 1.50 0.00"], "nearest_slab_atoms_ang": ["O -0.01 -1.48 -2.44", "O -0.01 1.48 -2.44", "Mg 1.50 -3.00 -2.53", "Mg 1.50 3.00 -2.53", "Mg -1.52 -3.00 -2.53", "Mg 1.53 0.00 -2.53", "Mg -1.52 3.00 -2.53", "Mg -1.56 0.00 -2.52"]}}, "states_in_HSE06+D3(BJ)": {"flat": {"moment_of_the_cell_muB": 2.0, "highest_filled_and_lowest_empty_level_on_the_mesh_from_the_vacuum_eV": [-3.8, -2.46]}, "clean slab": {"band_edges_from_the_vacuum_on_a_2x2_mesh_through_Gamma_eV": [-6.11, -1.22]}}, "lone_adatom": {"binding_against_the_free_atom_eV": {"r²SCAN+rVV10": 0.89, "PBEsol": 0.77, "rev-vdW-DF2": 0.71, "HSE06+D3(BJ)": 0.93}, "in_r²SCAN+rVV10": {"each_atom's_nearest_in_the_slab_ang": ["O 2.39"], "heights_over_the_clean_slab's_highest_atom_but_H_ang": [2.48], "largest_move_of_a_slab_atom_but_H_ang": 0.09, "bader_charge_e": -0.04, "atoms'_Hirshfeld_moments_muB": [0.6], "moment_of_the_cell_muB": 1.0, "highest_filled_and_lowest_empty_level_on_the_mesh_from_the_vacuum_eV": [-3.09, -2.52]}}, "free_atom's_unpaired_electrons": {"r²SCAN+rVV10": 1.0, "PBEsol": 1.0, "rev-vdW-DF2": 1.0, "HSE06+D3(BJ)": 1.0}, "clean_slab_in_r²SCAN+rVV10": {"band_edges_from_the_vacuum_on_a_2x2_mesh_through_Gamma_eV": [-5.46, -1.36]}, "run_times": ["relaxations with a learned potential, and not DFT, 5 runs (97 to 98 atoms): 1 to 10 s each on one shared H100.", "search for a cluster's structures on the learned potential PET-MAD-S v1.6.0, 2 runs (97 to 98 atoms): 184 to 264 s each on 8 vCPUs (AMD EPYC, Intel Xeon).", "search for a cluster's structures on the learned potential PET-OMat-S v1.0.0, 2 runs (97 to 98 atoms): 152 to 259 s each on 8 vCPUs (AMD EPYC, Intel Xeon).", "r²SCAN+rVV10 points of a first look at a cluster, in the DFT code, 3 runs (97 to 98 atoms): 119 to 287 s each on 8 vCPUs (AMD EPYC 9755, Intel Xeon).", "r²SCAN+rVV10 points of a first look at a cluster (first steps chosen on PET-MAD-S v1.6.0, corrected to them), in the DFT code, 4 runs (97 to 98 atoms): 141 to 182 s each on 8 vCPUs (AMD EPYC, AMD EPYC 9755, Intel Xeon).", "r²SCAN+rVV10 points of a first look at a cluster (first steps chosen on PET-OMat-S v1.0.0, corrected to them), in the DFT code, 6 runs (97 to 98 atoms): 128 to 674 s each on 8 vCPUs (AMD EPYC 9755, Intel Xeon).", "r²SCAN+rVV10 points that relax a cluster, in the DFT code, 2 runs (97 to 98 atoms): 46 to 102 s each on 8 vCPUs (AMD EPYC, Intel Xeon).", "r²SCAN+rVV10 points that relax a cluster (first steps chosen on PET-OMat-S v1.0.0, corrected to them), in the DFT code, 2 runs (98 atoms): 87 to 124 s each on 8 vCPUs (AMD EPYC, Intel Xeon).", "r²SCAN+rVV10 points that relax a cluster (first steps chosen on PET-MAD-S v1.6.0, corrected to them), in the DFT code (98 atoms): 188 s on 8 vCPUs (AMD EPYC).", "r²SCAN+rVV10 points that relax a cluster, with the search for lower states, in the DFT code, 3 runs (97 to 98 atoms): 417 to 484 s each on 16 vCPUs (AMD EPYC, Intel Xeon).", "r²SCAN+rVV10 points that relax a cluster, with the search for lower states (first steps chosen on PET-OMat-S v1.0.0, corrected to them), in the DFT code (98 atoms): 1,946 s on 16 vCPUs (Intel Xeon).", "PBEsol points that relax a cluster, with the search for lower states (first steps chosen on PET-OMat-S v1.0.0, corrected to them), in the DFT code (98 atoms): 354 s on 16 vCPUs (AMD EPYC).", "rev-vdW-DF2 points that relax a cluster, with the search for lower states (first steps chosen on PET-OMat-S v1.0.0, corrected to them), in the DFT code (98 atoms): 249 s on 16 vCPUs (AMD EPYC).", "HSE06+D3(BJ) single point of a cluster on its slab, with the search for lower states, in the DFT code, 2 runs (97 to 98 atoms): 53 to 60 s each on one H100.", "r²SCAN+rVV10 single points of a cluster lifted off its slab, with the search for lower states, in the DFT code (2 atoms): 263 s on 8 vCPUs (AMD EPYC).", "r²SCAN+rVV10 relaxation of a clean slab (96 atoms): 110 s on 16 vCPUs (AMD EPYC).", "test of whether clusters break a slab's bonds, on the learned potential PET-MAD-S v1.6.0 (100 atoms): 112 s on 4 vCPUs (AMD EPYC).", "test of whether clusters break a slab's bonds, on the learned potential PET-OMat-S v1.0.0 (100 atoms): 85 s on 4 vCPUs (AMD EPYC).", "drawing of a cluster's random starts, 14 runs (97 to 102 atoms): 3 to 4 s each on 4 vCPUs (AMD EPYC, Intel Xeon).", "PBEsol relaxation of a clean slab, 2 runs (96 atoms): 14 to 66 s each on 16 vCPUs (AMD EPYC).", "PBEsol points that relax a cluster, with the search for lower states, in the DFT code (97 atoms): 101 s on 16 vCPUs (AMD EPYC).", "rev-vdW-DF2 relaxation of a clean slab, 2 runs (96 atoms): 28 to 109 s each on 16 vCPUs (AMD EPYC).", "rev-vdW-DF2 points that relax a cluster, with the search for lower states, in the DFT code (97 atoms): 213 s on 16 vCPUs (AMD EPYC).", "r²SCAN+rVV10 single point of a clean slab, with the search for lower states, in the DFT code (96 atoms): 92 s on 16 vCPUs (AMD EPYC).", "r²SCAN+rVV10 states of a free atom in the DFT code (1 atoms): 224 s on 8 vCPUs (AMD EPYC).", "r²SCAN+rVV10 single point of a clean slab, for its band edges, in the DFT code (96 atoms): 9 s on one H200.", "PBEsol single point of a clean slab, with the search for lower states, in the DFT code (96 atoms): 52 s on 16 vCPUs (AMD EPYC).", "PBEsol states of a free atom in the DFT code (1 atoms): 118 s on 8 vCPUs (AMD EPYC).", "rev-vdW-DF2 single point of a clean slab, with the search for lower states, in the DFT code (96 atoms): 68 s on 16 vCPUs (AMD EPYC).", "rev-vdW-DF2 states of a free atom in the DFT code (1 atoms): 142 s on 8 vCPUs (AMD EPYC).", "HSE06+D3(BJ) single point of a clean slab, with the search for lower states, in the DFT code (96 atoms): 44 s on one H200.", "HSE06+D3(BJ) states of a free atom in the DFT code (1 atoms): 234 s on 8 vCPUs (AMD EPYC).", "HSE06+D3(BJ) single point of a clean slab, for its band edges, in the DFT code (96 atoms): 10 s on one H100."]}